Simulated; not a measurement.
{"material": "amorphous Si₆₀Sr₄₀ oxide", "family": "silicate, aluminate and oxynitride glasses", "design": {"Al": 0, "Mg": 0, "Sr": 40, "La": 0, "Y": 0, "Sc": 0, "Ta": 0, "Ti": 0, "nitrogen": 0}, "nominal_atomic_percent": {"Si": 23.08, "Sr": 15.38, "O": 61.54}, "method": "One small cell of this glass, which a learned potential quenched from the melt. r²SCAN in the DFT code relaxed the atoms without spin, in a cell whose volume the potential had set, and HSE06 was run on the result. A gap lies between a cell's highest filled and lowest empty levels at Γ, so tail and defect states count. The formation energy is from the elements' crystals and O₂ and N₂ molecules, with no correction. The quench is many orders of magnitude faster than any real melt's, and the glass has no hydrogen or pores, so a deposited film may be denser or lighter. This composition may crystallise or unmix when it is really melted.", "check_against_measurements": "None of these values has been checked against measurements.", "atoms_in_the_cell": {"O": 48, "Si": 18, "Sr": 12}, "shows_crystalline_order": false, "formation_energy_ev_per_atom": -3.095, "r2scan_gap_ev": 4.395, "hse06_gap_ev": 5.439, "relaxation": {"converged": true, "steps": 8, "energy_change_ev": -0.107, "largest_force_left_ev_per_angstrom": 0.034}, "structure_from_the_learned_potential": {"cubic_cell_side_angstrom": 10.554, "positions_angstrom": {"O": [[4.405, 0.239, 8.278], [2.431, 5.294, 1.718], [5.24, 2.935, 5.225], [3.227, 7.11, 5.128], [10.272, 8.278, 4.863], [4.776, 9.062, 0.647], [7.887, 0.158, 3.328], [3.042, 3.688, 3.82], [7.386, 2.732, 1.789], [9.268, 5.958, 5.209], [2.153, 5.213, 9.617], [9.766, 10.385, 9.236], [0.203, 6.985, 7.242], [8.966, 3.603, 8.415], [6.888, 4.898, 6.04], [3.5, 9.559, 6.209], [3.946, 8.215, 8.595], [2.301, 10.458, 9.998], [9.046, 3.37, 5.754], [4.656, 1.598, 3.135], [0.534, 9.837, 7.12], [5.131, 6.555, 10.405], [5.952, 9.139, 6.93], [2.035, 9.284, 3.958], [4.244, 1.648, 0.003], [6.706, 4.003, 9.634], [5.444, 4.239, 2.88], [7.518, 8.429, 9.003], [9.939, 1.73, 0.562], [0.318, 0.568, 4.543], [7.741, 1.469, 9.563], [4.66, 9.085, 3.889], [10.224, 9.464, 2.623], [0.296, 6.538, 0.484], [8.28, 10.258, 7.061], [6.635, 2.648, 7.395], [8.218, 7.768, 6.523], [1.838, 2.668, 1.668], [10.077, 1.607, 7.33], [2.694, 7.512, 0.22], [8.351, 10.182, 0.843], [0.45, 4.314, 3.225], [2.636, 2.13, 8.541], [0.811, 3.775, 7.103], [8.004, 4.311, 3.692], [4.563, 4.465, 7.345], [7.383, 5.534, 1.609], [7.903, 8.142, 2.477]], "Si": [[3.366, 0.953, 9.383], [1.841, 6.093, 0.388], [0.409, 9.584, 4.124], [4.237, 7.886, 10.246], [8.56, 9.59, 2.392], [7.481, 2.913, 8.797], [1.889, 3.973, 2.615], [9.906, 3.197, 7.112], [3.379, 8.634, 4.761], [5.758, 3.792, 6.553], [9.789, 0.051, 7.596], [4.45, 9.365, 7.545], [9.725, 7.309, 6.083], [7.494, 8.849, 7.497], [7.032, 4.165, 2.345], [8.265, 4.689, 5.221], [4.573, 3.099, 3.704], [8.988, 0.717, 10.368]], "Sr": [[2.382, 5.615, 6.832], [9.618, 2.189, 3.002], [9.687, 6.395, 2.658], [5.619, 7.301, 2.396], [6.114, 0.772, 1.156], [1.896, 1.249, 6.347], [4.335, 4.07, 9.764], [0.963, 8.521, 9.172], [2.765, 0.367, 1.848], [6.098, 0.297, 4.902], [0.888, 3.093, 9.869], [7.545, 6.237, 9.898]]}}, "structure_relaxed_by_dft": {"cubic_cell_side_angstrom": 10.554, "positions_angstrom": {"O": [[4.354, 0.29, 8.187], [2.511, 5.306, 1.663], [5.201, 2.919, 5.243], [3.125, 7.055, 5.14], [10.239, 8.297, 4.891], [4.763, 9.129, 0.702], [7.872, 0.106, 3.337], [3.071, 3.67, 3.753], [7.446, 2.701, 1.814], [9.258, 5.956, 5.245], [2.174, 5.305, 9.58], [9.767, 10.4, 9.235], [0.185, 6.989, 7.259], [8.934, 3.615, 8.405], [6.861, 4.869, 6.021], [3.463, 9.49, 6.219], [3.995, 8.259, 8.639], [2.326, 10.466, 9.945], [9.03, 3.362, 5.742], [4.681, 1.56, 3.136], [0.508, 9.834, 7.124], [5.118, 6.614, 10.478], [5.937, 9.151, 6.907], [2.017, 9.251, 3.966], [4.296, 1.617, 10.518], [6.69, 3.991, 9.676], [5.487, 4.185, 2.881], [7.439, 8.471, 9.019], [9.982, 1.735, 0.563], [0.325, 0.565, 4.552], [7.761, 1.493, 9.586], [4.63, 9.002, 3.907], [10.224, 9.463, 2.639], [0.321, 6.523, 0.524], [8.267, 10.267, 7.075], [6.619, 2.646, 7.419], [8.207, 7.781, 6.571], [1.99, 2.693, 1.531], [10.074, 1.608, 7.314], [2.686, 7.587, 0.25], [8.381, 10.2, 0.852], [0.497, 4.267, 3.089], [2.631, 2.191, 8.572], [0.766, 3.795, 7.12], [8.04, 4.335, 3.681], [4.563, 4.457, 7.37], [7.384, 5.506, 1.585], [7.916, 8.114, 2.417]], "Si": [[3.37, 0.988, 9.356], [1.875, 6.141, 0.379], [0.402, 9.578, 4.141], [4.239, 7.952, 10.295], [8.568, 9.564, 2.386], [7.457, 2.922, 8.818], [1.962, 3.964, 2.516], [9.874, 3.198, 7.112], [3.336, 8.567, 4.772], [5.735, 3.774, 6.572], [9.773, 0.053, 7.601], [4.438, 9.376, 7.541], [9.705, 7.32, 6.109], [7.465, 8.879, 7.516], [7.064, 4.135, 2.337], [8.254, 4.689, 5.225], [4.588, 3.066, 3.696], [9.018, 0.737, 10.38]], "Sr": [[2.354, 5.616, 6.914], [9.64, 2.175, 3.007], [9.701, 6.355, 2.658], [5.62, 7.253, 2.407], [6.137, 0.762, 1.133], [1.907, 1.233, 6.396], [4.31, 4.081, 9.855], [0.952, 8.538, 9.171], [2.818, 0.314, 1.768], [6.069, 0.24, 4.869], [0.856, 3.18, 9.851], [7.493, 6.267, 9.878]]}}, "run_times": ["a learned potential's quench at 7 K/ps in LAMMPS, 4 melts to a run, 4 runs (398 to 400 atoms): 3,935 to 3,970 s each on 4 vCPUs (AMD EPYC).", "a learned potential's quench of 6 small cells in LAMMPS (78 atoms): 202 s on 4 vCPUs (AMD EPYC).", "r²SCAN relaxation, 6 runs (78 atoms): 31 to 160 s each on 16 vCPUs (AMD EPYC, Intel Xeon).", "r²SCAN single point, 6 runs (78 atoms): 5 to 12 s each on 16 vCPUs (AMD EPYC, Intel Xeon).", "HSE06 single point, 6 runs (78 atoms): 21 to 66 s each on 16 vCPUs (Intel Xeon)."]}